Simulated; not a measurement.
{"reaction": "AlCl3 + CH3CH2OH → Al(CH3CH2O)Cl2 + HCl", "what": "Protolysis in the gas: the CH3CH2O of CH3CH2OH takes the place of Cl on Al, and that leaves with its H.", "about": "One reaction of two uncharged molecules in the gas. The first is a precursor for atomic layer or chemical vapour deposition, a fragment of one or the product of its earlier exchanges, and the other a co-reactant, etchant, by-product or radical that it may meet. Such reactions run where doses overlap, and are only analogues of those on a surface. The reaction was listed by rule, so the same pair may react faster in another way, and its molecules may never have been made. Each is taken as a monomer, though some, such as BH3 and many of Al's, dimerise. Formulas show which atoms are joined, and no multiple bonds.", "method": {"program": "PySCF 2.15.1, in Gaussian basis sets with density fitting. Elements beyond Kr have scalar-relativistic core potentials, and lighter ones no relativity.", "search": "The learned potential OrbMol-v2 searched each molecule's shapes, conformers and spins. It sought the path from random guesses with the bonds half made, and by drawing the free molecules together, and followed each saddle down on both sides. Isomers of one complex are taken to interconvert freely.", "structures": "The lowest few forms of each molecule and the lowest path's saddles were relaxed in ωB97X-D3(BJ), in def2-TZVP with def2-SVP on C and H. So were that path's intermediates, and the reactants' complex and the deepest one where the potential binds them by over 34 kJ/mol, in one whole spin. That functional also gave the harmonic vibrations (by finite differences), the dipoles, the Mayer bond orders and the Hirshfeld charges, whose free atoms are spherical, spin-restricted Hartree–Fock ones.", "energies": "Single points on those structures in def2-TZVPD, with no counterpoise correction. ωB97M-V is the main method, and each molecule has the spin that is lowest in it. Open shells are unrestricted, and so is a singlet saddle, pair's complex or molecule with a partly filled d shell, where ωB97X-D3(BJ) finds that lower. Those states were tested for stability only in that functional, from which the others start. The d⁰ molecules of Cr, Ru and Os were tested too, unless a doubt says otherwise, but are taken as open shells only where all four functionals prefer that by 8 kJ/mol or more, since exact exchange favours it. Other singlet molecules are restricted and untested. r²SCAN has no exact exchange, and usually puts barriers too low. Spin–orbit coupling is left out, but for the levels of free O, OH and halogen atoms, which are from separate first-order PBE0 runs in our DFT code.", "CCSD(T)": "On restricted Hartree–Fock orbitals with a frozen core, in def2-TZVPP, plus MP2's change on going to def2-QZVPP. It isn't extrapolated to a complete basis. Transition metals' outer s and p shells, and the d shells of Ga to Br and In to I, are correlated in these valence bases with no counterpoise correction, which overbinds their saddles and complexes (by up to 26 kJ/mol, or 39%, in a few tests in MP2).", "thermal_terms": "Ideal gases at 1 bar, of rigid rotors with unscaled harmonic vibrations, each in one conformer. The entropy of modes under about 100 cm⁻¹ is damped by Grimme's formula. All the methods share these terms.", "rates": "Transition-state theory from the free reactants over each saddle, with Eckart's tunnelling. That is in series with their meeting, as hard spheres 5 Å across, and with the products' parting, by detailed balance with such a meeting (or for a single product, with its falling apart at kT/h). They're forward rates, in the limit of high pressure, with any complex in a steady state. An error of 10 kJ/mol changes one eightfold at 300 °C. The shared entropies' error can be tenfold too, and isn't in the spread."}, "known_errors": ["Against measurements on small molecules, ωB97M-V missed three of our five marks. Its reaction enthalpies are off by 7 kJ/mol on average (8%) in 27 cases with no transition metal, which passed, and by 20 (24%) in 14 with one, which missed. Its 16 rates of abstraction are off threefold on average, which passed. Its 12 other rates are off twentyfold, and their changes between like cases by 106%, which missed. The worst are its only two of transition metals: Ti(NMe2)4 with NH3 is ten million times too slow, for no known reason, and Fe(CO)4 with H2, which changes spin, 20,000 times too fast. Its 20 activation energies are off by 7 kJ/mol (42%), which missed. In that order CCSD(T), which lacks that Ti case, is off by 6%, 16%, elevenfold, eightfold and 21%. Four more cases have no calculated rate. Nearly all the rates are of silanes and germanes, and none is of Mo, W, Ru, Rh or Ir, nor of an exchange between centres, a silylation, an addition to an oxo or a transfer of O.", "In 47 random cases with a rate, most of them small, a separate search from other random starts gave one over ten times higher in 1 (2%), by 300,000 times, and over ten times lower in 2.", "DFT refines only the potential's lowest saddle for a stage, unless that fails. "], "molecules": {"AlCl3": {"spin": "singlet", "reacting_bonds": ["Al–Cl 2.07 Å, order 1.27"], "charges_e": ["Al +0.54"], "dipole_D": 0.0, "symmetry_number": 6}, "CH3CH2OH": {"spin": "singlet", "reacting_bonds": ["H–O 0.96 Å, order 0.98"], "dipole_D": 1.66, "symmetry_number": 1}, "Al(CH3CH2O)Cl2": {"spin": "singlet", "reacting_bonds": ["Al–O 1.67 Å, order 1.26"], "charges_e": ["Al +0.60"], "dipole_D": 1.98, "symmetry_number": 1}, "HCl": {"spin": "singlet", "reacting_bonds": ["H–Cl 1.28 Å, order 0.99"], "dipole_D": 1.26, "symmetry_number": 1}}, "reaction_enthalpy_at_298_K_kJ_mol": {"ωB97M-V": 12.6, "PW6B95-D3(BJ)": 14.3, "PBE0-D3(BJ)": 17.4, "r²SCAN-D4": 13.3, "CCSD(T)": 11.9, "range": "5.5 kJ/mol, 40% of their mean size", "signs": "agree"}, "of_which_zero_point_kJ_mol": -10.0, "reaction_entropy_at_298_K_J_mol_K": -5.9, "ωB97M-V_reaction_free_energy_at_1_bar_kJ_mol": {"100 °C": 15.5, "200 °C": 17.1, "300 °C": 18.7, "400 °C": 20.3}, "paths": [{"whole_spin": "singlet", "tries": 72, "path": "The lowest found. A lower one may exist.", "stages": [{"no_barrier": "On the potential the free products can fall together into the reactants' complex with no barrier. ωB97X-D3(BJ) single points at 20 places on that approach, from +1 to -175 kJ/mol over those molecules in their lowest spins, show none over 4 kJ/mol, though one between two of them wouldn't show, and that functional and basis tend to bind more than ωB97M-V does."}], "lowest_complexes_found": [{"what": "the reactants' complex", "enthalpy_over_the_free_reactants_at_298_K_kJ_mol": {"ωB97M-V": -137.6, "PW6B95-D3(BJ)": -135.3, "PBE0-D3(BJ)": -134.8, "r²SCAN-D4": -137.0, "range": "2.8 kJ/mol, 2% of their mean size", "signs": "agree"}, "entropy_at_298_K_J_mol_K": -156.5, "parting": ["Al–Cl 2.11 Å, order 1.13", "H–O 0.97 Å, order 0.92"], "forming": ["Al–O 1.91 Å, order 0.59", "H–Cl 2.74 Å, order 0.00"], "charge_on_the_first_reactants_atoms_e": -0.32}]}], "rates": {"no_saddle": "The methods enter only by the reaction's free energy, so their agreement says nothing of the rate's error.", "°C": [100, 200, 300, 400], "log10_rate_constant_cm3_per_molecule_and_s": {"ωB97M-V": [-11.6, -11.2, -11.0, -10.8], "PW6B95-D3(BJ)": [-11.8, -11.4, -11.2, -11.0], "PBE0-D3(BJ)": [-12.2, -11.8, -11.4, -11.2], "r²SCAN-D4": [-11.7, -11.3, -11.1, -10.9], "CCSD(T)": [-11.5, -11.1, -10.9, -10.8], "range": [0.7, 0.7, 0.5, 0.4]}, "ωB97M-V_log10_chance_per_collision": [-2.1, -1.9, -1.7, -1.6], "ωB97M-V_limited_at_300_°C_by": "the products' parting, so this is only a ceiling, and the need to line up can make the real rate far lower"}, "doubts": ["Some of these results are doubtful; see the notes after them."], "notes_on_the_results": {"doubts": ["At 100 °C and 1 bar a complex's free energy in ωB97M-V is 79 kJ/mol under both the free reactants' and the products'. So once collisions have cooled it the pair can be held there, and the products may come far more slowly than this rate, which counts only free reactants."]}, "run_times": ["search over shapes, conformers and spins, with the learned potential OrbMol-v2, 4 runs (2 to 11 atoms): 10 to 38 s each on 4 vCPUs (AMD EPYC, Intel Xeon).", "ωB97X-D3(BJ) relaxations and vibrations, and single points in four functionals, in PySCF, 3 runs (2 to 9 atoms): 8 to 112 s each on 4 vCPUs (AMD EPYC, Intel Xeon).", "ωB97X-D3(BJ) relaxations and vibrations, and single points in four functionals, in PySCF (11 atoms): 408 s on 8 vCPUs (AMD EPYC).", "search for a reaction's path, with the learned potential OrbMol-v2 (13 atoms): 175 s on 16 vCPUs (Intel Xeon).", "ωB97X-D3(BJ) single points along a path, in PySCF (13 atoms): 299 s on 8 vCPUs (AMD EPYC).", "ωB97X-D3(BJ) relaxation of a complex, its vibrations, and single points in four functionals, in PySCF (13 atoms): 547 s on 8 vCPUs (AMD EPYC).", "CCSD(T) in a triple-zeta basis, and MP2 in that and a quadruple-zeta one, in PySCF, 3 runs (2 to 9 atoms): 4 to 81 s each on 4 vCPUs (AMD EPYC, Intel Xeon).", "CCSD(T) in a triple-zeta basis, and MP2 in that and a quadruple-zeta one, in PySCF (11 atoms): 807 s on 16 vCPUs (Intel Xeon)."]}